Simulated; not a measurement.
{"subject": "A substitution in water: the Si–N bond of Si(NH₂)₃–NH₂, attacked in water by NH₃, with 3 further water molecules", "context": "The cluster is a free molecule that stands for one site of silicon nitride, with no lattice to hold it. The etchant is met in ammonia and the SC-1 clean. Clusters and etchants are crossed systematically, so this needn't be a workable etch, and one step's rate isn't a film's etch rate.", "cluster_smiles": "N[Si:1](N)(N)[NH2:2]", "etchant_smiles": "[NH3:3]", "numbered_atoms": "1 is the centre, 2 leaves it, and 3 or an atom like it attacks. Protons on N, O, S and halogens are free to move, so the names are of the starting forms.", "total_charge": 0, "method": {"search": "A learned potential (OrbMol-v2), with a correction for the solvent that we fitted to DFT, searched at random for the complexes, intermediates and saddles, with protons passing directly or by way of the other molecules. It kept only paths on which the named etchant breaks the named bond, though a water may bind the centre too, and which leave the cluster's other bonds whole. So an attack by another of the molecules, on another bond or on a capping group may be faster. Most of that search ran on a quicker network that we taught to copy the potential, which then refined the lowest. All structures are closed shells, so no path by way of radicals, or of the solid's own electrons and holes, was searched.", "structures_and_vibrations": "B3LYP-D4 in PySCF, in a C-PCM continuum of water with SMD's radii (but at least 2 Å for metals), then converged the lowest candidates, followed each saddle downhill to both its ends by relaxations in short steps, and gave the vibrations, by differences of its forces. Its basis is def2-SVP on H to F, and def2-TZVP on heavier atoms without the main groups' f functions, with diffuse functions on N, chalcogens and halogens. Every structure, vibration and energy here is from DFT or beyond. ", "energies": "Final energies are single points by PySCF, in the def2-TZVPD basis with density fitting, in SMD's continuum of water at 25 °C, with SMD18's radii for Br and I and at least 2 Å for each metal. Elements past Kr have def2's scalar-relativistic core potentials, and there is no other relativity, no spin–orbit coupling and no counterpoise correction. The second continuum is C-PCM, with 1.2 times the van der Waals radii (1.32 Å for H, and at least 2.4 Å for metals) and no surface tensions. The values in a vacuum are on the same structures. There most ions with two or more negative charges don't bind their last electrons, which only the basis holds in. CCSD(T) is a composite estimate of its basis limit in a vacuum, with ωB97M-V's solvation energy added: Hartree–Fock in quadruple zeta, MP2's correlation extrapolated from triple and quadruple zeta (both by PySCF), and Psi4's DLPNO-CCSD(T) less its local MP2 in triple zeta, with its normal cut-offs, but for a tight one on pairs and looser ones on triples. The bases are jun-cc-pV(n+d)Z for H, B to F and Al to Cl, cc-pwCVnZ for the d block, and aug-cc-pwCVnZ less its highest diffuse shell for the heavier p block, with core potentials from Cu on. The d block's outer cores and the heavier p block's d shells are correlated, and other cores are frozen. On 14 small reactions of ours, the local approximation was 0.014 eV (0.6% of their mean size) from canonical CCSD(T) on average, and at most 0.04 eV (3%), and bound every complex a little too weakly.", "charges_and_bond_orders": "Charges, Wiberg's bond orders (both in intrinsic atomic orbitals) and frontier levels are ωB97M-V's in SMD. Atoms are numbered by their lines in that point's own structure, and angles are in degrees.", "free_energies": "A free energy adds to each method's energy the zero-point and thermal terms of a rigid rotor and harmonic oscillator, with Grimme's free-rotor entropy for soft modes, at 1 mol/L. Each state is the lowest arrangement that was found for it, with no symmetry number or entropy of conformers, so values are for one bond. Changes of conformer and of hydrogen bonds, the moves of protons away from an intermediate's centre or within the reactants' and products' complexes, and a metal's uptake of water are all taken to be fast.", "barriers_and_rates": "The barrier is the largest rise in free energy along the path, from the separate reactants, their complex, or any intermediate that is reached before that rise's top. B3LYP-D4, with estimated thermal terms, judges which minima off the path are so reached. But where such a minimum seemed deep enough to raise the barrier, and its way in lay within about 30 kJ/mol of that top, ωB97M-V at 25 °C settles it for all methods. Every method's barrier is along the path that is lowest by ωB97M-V, which needn't be its own lowest. Rates are Eyring's, with no tunnelling or recrossing. The continuum is that of pure water at 25 °C at every temperature, which is a rough stand-in for a hot or concentrated bath, and its own entropy is counted in the energy. Bringing molecules together costs a gas's entropy here, so a barrier from the separate reactants probably grows too fast with temperature, by roughly 15 kJ/mol in 100 K, and these rates give no reliable activation energy."}, "known_errors": "These calculations missed their check against measurements, in every method. On 31 measured rates of molecules in water, ωB97M-V's barriers are 13 kJ/mol (17%) off on average, which is over a hundredfold in rate. It orders 49 of 53 clearly different pairs of molecules' rates rightly, but its differences are about as far off as the measured ones are large. Against 19 etch rates of Si, Ge and their compounds, each taken as one site's barrier, it's 27 kJ/mol (30%) off, and orders only 16 of 21 clear pairs rightly, so it doesn't predict selectivities. Its 22 activation energies are 30 kJ/mol (51%) too low on average. No molecule tested an oxidation, fluoride's attack on Si, or any bond of Si or Ge but Si–O, and nothing tested HfO₂, ZrO₂, a low-k film or any III–V compound but AlN. For Si–N bonds, ωB97M-V's barriers are 38 kJ/mol (40%) too low on average against six etch rates of silicon nitride, and they wrongly make it faster than silica in dilute HF. In our own tests, three new searches in place of the one, with an earlier and less thorough way of following them up, moved 102 barriers by 4 kJ/mol (6%) on average, 13 of them by over 10, and by at most 26. Converging and vibrating the structures again in a triple-zeta basis on every atom moved 21 smaller cases' barriers by 1.2 kJ/mol (1.4%) on average, and by at most 4. The forces leave out the grid's response. Adding it, on a finer grid, moved 34 structures' free energies by 0.3 kJ/mol on average (0.4% of a typical barrier), and by at most 3.", "separate_reactants": {"about": "The zero of every level is the cluster alone at 1 mol/L, and the etchant together with its waters at 1 mol/L, each in the continuum.", "cluster": {"centre": "Si2", "centre's_charge": 1.73, "centre's_neighbours": [{"atoms": "Si2–N5", "group": "NH₂, which leaves", "length_ang": 1.724, "bond_order": 0.8, "charge": -1.06, "hydrogen_bonds_accepted": 0}, {"atoms": "Si2–N1", "group": "NH₂", "length_ang": 1.724, "bond_order": 0.8, "charge": -1.06, "hydrogen_bonds_accepted": 0, "angle_from_the_leaving_atom": 103}, {"atoms": "Si2–N3", "group": "NH₂", "length_ang": 1.724, "bond_order": 0.8, "charge": -1.06, "hydrogen_bonds_accepted": 0, "angle_from_the_leaving_atom": 103}, {"atoms": "Si2–N4", "group": "NH₂", "length_ang": 1.724, "bond_order": 0.8, "charge": -1.06, "hydrogen_bonds_accepted": 0, "angle_from_the_leaving_atom": 123}], "highest_filled_eV": -9.204, "lowest_empty_eV": 0.841}, "etchant_with_its_waters": {"molecules": "NH₃ + 3 H₂O", "highest_filled_eV": -10.594, "imaginary_modes_counted_as_real_per_cm": ["14i"]}}, "mechanism": "associative: the centre takes a new group, and the bond breaks afterwards", "lowest_path_found": [{"point": "the reactants' complex", "molecules": "SiH₈N₄ + NH₃ + 3 H₂O", "free_energy_at_25_C_kJ_per_mol": {"ωB97M-V": 19.3, "PBE0-D3(BJ)": 11.7, "r²SCAN-D4": 12.5, "LC-ωPBE-D3(BJ)": 17.3, "CCSD(T)": 21.6, "ωB97M-V in C-PCM": 26.9}, "energy_without_thermal_terms_by_ωB97M-V_kJ_per_mol": -42.4, "centre": "Si2", "centre's_charge": 1.74, "centre's_neighbours": [{"atoms": "Si2–N5", "group": "NH₂, which leaves", "length_ang": 1.738, "bond_order": 0.75, "charge": -1.02, "hydrogen_bonds_accepted": 1}, {"atoms": "Si2–N1", "group": "NH₂", "length_ang": 1.714, "bond_order": 0.83, "charge": -1.05, "hydrogen_bonds_accepted": 0, "angle_from_the_leaving_atom": 122}, {"atoms": "Si2–N3", "group": "NH₂", "length_ang": 1.742, "bond_order": 0.74, "charge": -1.01, "hydrogen_bonds_accepted": 1, "angle_from_the_leaving_atom": 102}, {"atoms": "Si2–N4", "group": "NH₂", "length_ang": 1.714, "bond_order": 0.83, "charge": -1.05, "hydrogen_bonds_accepted": 0, "angle_from_the_leaving_atom": 103}]}, {"point": "saddle 1", "what": "Between the two ends of its descents, Si2–N6 forms.", "unstable_mode_per_cm": "130i", "that_mode_mostly_changes": ["Si2–N6"], "free_energy_at_25_C_kJ_per_mol": {"ωB97M-V": 58.4, "PBE0-D3(BJ)": 53.6, "r²SCAN-D4": 52.4, "LC-ωPBE-D3(BJ)": 59.1, "CCSD(T)": 62.9, "ωB97M-V in C-PCM": 66.6}, "energy_without_thermal_terms_by_ωB97M-V_kJ_per_mol": -15.3, "centre": "Si2", "centre's_charge": 1.71, "centre's_neighbours": [{"atoms": "Si2–N5", "group": "NH₂, which leaves", "length_ang": 1.753, "bond_order": 0.74, "charge": -1.0, "hydrogen_bonds_accepted": 1}, {"atoms": "Si2–N1", "group": "NH₂", "length_ang": 1.754, "bond_order": 0.74, "charge": -1.0, "hydrogen_bonds_accepted": 1, "angle_from_the_leaving_atom": 116}, {"atoms": "Si2–N3", "group": "NH₂", "length_ang": 1.78, "bond_order": 0.7, "charge": -1.0, "hydrogen_bonds_accepted": 1, "angle_from_the_leaving_atom": 99}, {"atoms": "Si2–N4", "group": "NH₂", "length_ang": 1.729, "bond_order": 0.81, "charge": -1.04, "hydrogen_bonds_accepted": 0, "angle_from_the_leaving_atom": 119}, {"atoms": "Si2–N6", "group": "NH₃", "length_ang": 2.516, "bond_order": 0.18, "charge": -0.81, "hydrogen_bonds_accepted": 0, "angle_from_the_leaving_atom": 79}]}, {"point": "intermediate 1", "what": "an adduct", "molecules": "SiH₁₁N₅ + 3 H₂O", "free_energy_at_25_C_kJ_per_mol": {"ωB97M-V": 58.0, "PBE0-D3(BJ)": 50.3, "r²SCAN-D4": 48.9, "LC-ωPBE-D3(BJ)": 55.4, "CCSD(T)": 59.9, "ωB97M-V in C-PCM": 68.0}, "energy_without_thermal_terms_by_ωB97M-V_kJ_per_mol": -21.6, "centre": "Si2", "centre's_charge": 1.68, "centre's_neighbours": [{"atoms": "Si2–N5", "group": "NH₂, which leaves", "length_ang": 1.766, "bond_order": 0.72, "charge": -1.0, "hydrogen_bonds_accepted": 1}, {"atoms": "Si2–N1", "group": "NH₂", "length_ang": 1.809, "bond_order": 0.66, "charge": -1.0, "hydrogen_bonds_accepted": 1, "angle_from_the_leaving_atom": 94}, {"atoms": "Si2–N3", "group": "NH₂", "length_ang": 1.734, "bond_order": 0.8, "charge": -1.04, "hydrogen_bonds_accepted": 0, "angle_from_the_leaving_atom": 120}, {"atoms": "Si2–N4", "group": "NH₂", "length_ang": 1.774, "bond_order": 0.71, "charge": -0.99, "hydrogen_bonds_accepted": 1, "angle_from_the_leaving_atom": 117}, {"atoms": "Si2–N6", "group": "NH₃", "length_ang": 2.169, "bond_order": 0.32, "charge": -0.77, "hydrogen_bonds_accepted": 0, "angle_from_the_leaving_atom": 84}]}, {"point": "saddle 2", "what": "Between the two ends of its descents, H24 moves from O8 to N5.", "unstable_mode_per_cm": "972i", "that_mode_mostly_changes": ["O8–H24", "N5–H24"], "free_energy_at_25_C_kJ_per_mol": {"ωB97M-V": 69.0, "PBE0-D3(BJ)": 56.4, "r²SCAN-D4": 52.4, "LC-ωPBE-D3(BJ)": 59.1, "CCSD(T)": 73.4, "ωB97M-V in C-PCM": 86.4}, "energy_without_thermal_terms_by_ωB97M-V_kJ_per_mol": 4.0, "centre": "Si2", "centre's_charge": 1.68, "centre's_neighbours": [{"atoms": "Si2–N5", "group": "NH₃, which leaves", "length_ang": 1.88, "bond_order": 0.55, "charge": -0.86, "hydrogen_bonds_accepted": 0}, {"atoms": "Si2–N1", "group": "NH₂", "length_ang": 1.729, "bond_order": 0.81, "charge": -1.04, "hydrogen_bonds_accepted": 0, "angle_from_the_leaving_atom": 95}, {"atoms": "Si2–N3", "group": "NH₂", "length_ang": 1.763, "bond_order": 0.72, "charge": -1.0, "hydrogen_bonds_accepted": 1, "angle_from_the_leaving_atom": 91}, {"atoms": "Si2–N4", "group": "NH₂", "length_ang": 1.755, "bond_order": 0.75, "charge": -1.01, "hydrogen_bonds_accepted": 1, "angle_from_the_leaving_atom": 93}, {"atoms": "Si2–N6", "group": "NH₃", "length_ang": 2.06, "bond_order": 0.38, "charge": -0.77, "hydrogen_bonds_accepted": 0, "angle_from_the_leaving_atom": 178}], "other_changing_bonds": [{"atoms": "N5–H24", "length_ang": 1.25, "bond_order": 0.49}, {"atoms": "O8–H24", "length_ang": 1.274, "bond_order": 0.39}]}, {"point": "intermediate 2", "what": "an adduct", "molecules": "SiH₁₂N₅⁺ + OH⁻ + 2 H₂O", "free_energy_at_25_C_kJ_per_mol": {"ωB97M-V": 61.9, "PBE0-D3(BJ)": 54.2, "r²SCAN-D4": 50.6, "LC-ωPBE-D3(BJ)": 54.9, "CCSD(T)": 66.1, "ωB97M-V in C-PCM": 76.3}, "energy_without_thermal_terms_by_ωB97M-V_kJ_per_mol": -11.7, "centre": "Si2", "centre's_charge": 1.68, "centre's_neighbours": [{"atoms": "Si2–N5", "group": "NH₃, which leaves", "length_ang": 1.945, "bond_order": 0.47, "charge": -0.78, "hydrogen_bonds_accepted": 0}, {"atoms": "Si2–N1", "group": "NH₂", "length_ang": 1.759, "bond_order": 0.73, "charge": -1.02, "hydrogen_bonds_accepted": 1, "angle_from_the_leaving_atom": 91}, {"atoms": "Si2–N3", "group": "NH₂", "length_ang": 1.723, "bond_order": 0.81, "charge": -1.05, "hydrogen_bonds_accepted": 0, "angle_from_the_leaving_atom": 91}, {"atoms": "Si2–N4", "group": "NH₂", "length_ang": 1.734, "bond_order": 0.8, "charge": -1.05, "hydrogen_bonds_accepted": 0, "angle_from_the_leaving_atom": 92}, {"atoms": "Si2–N6", "group": "NH₃", "length_ang": 2.012, "bond_order": 0.41, "charge": -0.76, "hydrogen_bonds_accepted": 0, "angle_from_the_leaving_atom": 179}]}, {"point": "saddle 3", "what": "Between the two ends of its descents, H20 moves from N6 to O9.", "unstable_mode_per_cm": "965i", "that_mode_mostly_changes": ["O9–H20", "N6–H20"], "free_energy_at_25_C_kJ_per_mol": {"ωB97M-V": 71.8, "PBE0-D3(BJ)": 57.6, "r²SCAN-D4": 52.7, "LC-ωPBE-D3(BJ)": 63.3, "CCSD(T)": 76.3, "ωB97M-V in C-PCM": 87.5}, "energy_without_thermal_terms_by_ωB97M-V_kJ_per_mol": -2.5, "centre": "Si2", "centre's_charge": 1.68, "centre's_neighbours": [{"atoms": "Si2–N5", "group": "NH₃, which leaves", "length_ang": 2.064, "bond_order": 0.38, "charge": -0.76, "hydrogen_bonds_accepted": 0}, {"atoms": "Si2–N1", "group": "NH₂", "length_ang": 1.731, "bond_order": 0.81, "charge": -1.04, "hydrogen_bonds_accepted": 0, "angle_from_the_leaving_atom": 88}, {"atoms": "Si2–N3", "group": "NH₂", "length_ang": 1.762, "bond_order": 0.73, "charge": -1.0, "hydrogen_bonds_accepted": 1, "angle_from_the_leaving_atom": 86}, {"atoms": "Si2–N4", "group": "NH₂", "length_ang": 1.76, "bond_order": 0.74, "charge": -1.01, "hydrogen_bonds_accepted": 1, "angle_from_the_leaving_atom": 87}, {"atoms": "Si2–N6", "group": "NH₃", "length_ang": 1.881, "bond_order": 0.55, "charge": -0.86, "hydrogen_bonds_accepted": 0, "angle_from_the_leaving_atom": 177}], "other_changing_bonds": [{"atoms": "N6–H20", "length_ang": 1.247, "bond_order": 0.49}, {"atoms": "O9–H20", "length_ang": 1.278, "bond_order": 0.38}]}, {"point": "intermediate 3", "what": "an adduct", "molecules": "SiH₁₁N₅ + 3 H₂O", "free_energy_at_25_C_kJ_per_mol": {"ωB97M-V": 58.2, "PBE0-D3(BJ)": 50.7, "r²SCAN-D4": 49.2, "LC-ωPBE-D3(BJ)": 55.9, "CCSD(T)": 60.3, "ωB97M-V in C-PCM": 68.4}, "energy_without_thermal_terms_by_ωB97M-V_kJ_per_mol": -21.9, "centre": "Si2", "centre's_charge": 1.68, "centre's_neighbours": [{"atoms": "Si2–N5", "group": "NH₃, which leaves", "length_ang": 2.169, "bond_order": 0.32, "charge": -0.77, "hydrogen_bonds_accepted": 0}, {"atoms": "Si2–N1", "group": "NH₂", "length_ang": 1.735, "bond_order": 0.8, "charge": -1.04, "hydrogen_bonds_accepted": 0, "angle_from_the_leaving_atom": 85}, {"atoms": "Si2–N3", "group": "NH₂", "length_ang": 1.766, "bond_order": 0.72, "charge": -1.0, "hydrogen_bonds_accepted": 1, "angle_from_the_leaving_atom": 84}, {"atoms": "Si2–N4", "group": "NH₂", "length_ang": 1.809, "bond_order": 0.66, "charge": -1.0, "hydrogen_bonds_accepted": 1, "angle_from_the_leaving_atom": 175}, {"atoms": "Si2–N6", "group": "NH₂", "length_ang": 1.774, "bond_order": 0.71, "charge": -0.99, "hydrogen_bonds_accepted": 1, "angle_from_the_leaving_atom": 83}]}, {"point": "saddle 4", "what": "Between the two ends of its descents, Si2–N5 breaks.", "unstable_mode_per_cm": "139i", "that_mode_mostly_changes": ["Si2–N5"], "free_energy_at_25_C_kJ_per_mol": {"ωB97M-V": 55.1, "PBE0-D3(BJ)": 51.1, "r²SCAN-D4": 50.9, "LC-ωPBE-D3(BJ)": 53.3, "CCSD(T)": 59.3, "ωB97M-V in C-PCM": 65.3}, "energy_without_thermal_terms_by_ωB97M-V_kJ_per_mol": -11.1, "note": "By ωB97M-V, with the thermal terms, it lies under a neighbouring minimum, and so is no barrier from that side.", "centre": "Si2", "centre's_charge": 1.7, "centre's_neighbours": [{"atoms": "Si2–N5", "group": "NH₃, which leaves", "length_ang": 2.491, "bond_order": 0.19, "charge": -0.81, "hydrogen_bonds_accepted": 0}, {"atoms": "Si2–N1", "group": "NH₂", "length_ang": 1.724, "bond_order": 0.82, "charge": -1.04, "hydrogen_bonds_accepted": 0, "angle_from_the_leaving_atom": 81}, {"atoms": "Si2–N3", "group": "NH₂", "length_ang": 1.755, "bond_order": 0.74, "charge": -1.0, "hydrogen_bonds_accepted": 1, "angle_from_the_leaving_atom": 80}, {"atoms": "Si2–N4", "group": "NH₂", "length_ang": 1.776, "bond_order": 0.71, "charge": -1.01, "hydrogen_bonds_accepted": 1, "angle_from_the_leaving_atom": 176}, {"atoms": "Si2–N6", "group": "NH₂", "length_ang": 1.756, "bond_order": 0.73, "charge": -1.0, "hydrogen_bonds_accepted": 1, "angle_from_the_leaving_atom": 80}]}, {"point": "the products' complex", "molecules": "SiH₁₀N₄O + NH₃ + 2 H₂O", "free_energy_at_25_C_kJ_per_mol": {"ωB97M-V": 5.9, "PBE0-D3(BJ)": 3.2, "r²SCAN-D4": -5.2, "LC-ωPBE-D3(BJ)": 3.0, "CCSD(T)": 9.2, "ωB97M-V in C-PCM": 18.5}, "energy_without_thermal_terms_by_ωB97M-V_kJ_per_mol": -61.2, "centre": "Si2", "centre's_charge": 1.71, "centre's_neighbours": [{"atoms": "Si2–N5", "group": "NH₃, which leaves", "length_ang": 3.962, "bond_order": 0, "charge": -0.86, "hydrogen_bonds_accepted": 1}, {"atoms": "Si2–N1", "group": "NH₂", "length_ang": 1.746, "bond_order": 0.77, "charge": -1.05, "hydrogen_bonds_accepted": 0}, {"atoms": "Si2–N3", "group": "NH₃", "length_ang": 2.049, "bond_order": 0.37, "charge": -0.76, "hydrogen_bonds_accepted": 0}, {"atoms": "Si2–N4", "group": "NH₂", "length_ang": 1.745, "bond_order": 0.76, "charge": -1.06, "hydrogen_bonds_accepted": 0}, {"atoms": "Si2–N6", "group": "NH₃", "length_ang": 1.983, "bond_order": 0.42, "charge": -0.77, "hydrogen_bonds_accepted": 0}, {"atoms": "Si2–O7", "group": "O", "length_ang": 1.617, "bond_order": 0.87, "charge": -1.1, "hydrogen_bonds_accepted": 2}]}], "barrier": {"at_25_C_kJ_per_mol": {"ωB97M-V": 71.8, "PBE0-D3(BJ)": 57.6, "r²SCAN-D4": 52.7, "LC-ωPBE-D3(BJ)": 63.3, "CCSD(T)": 76.3, "ωB97M-V in C-PCM": 87.5}, "range_over_the_methods_kJ_per_mol": 34.8, "that_range_as_percent_of_ωB97M-V's_barrier": 48, "by_ωB97M-V_it_runs": "from the separate reactants to saddle 3", "its_parts_by_ωB97M-V_kJ_per_mol": {"energy_in_a_vacuum": 91.9, "the_continuum": -94.3, "zero_point_energy": 14.0, "thermal_enthalpy": -8.5, "minus_T_times_entropy": 68.7}, "the_same_rise_by_the_structures'_B3LYP-D4_kJ_per_mol": 74.2}, "rates": [{"celsius": 25, "barrier_by_ωB97M-V_kJ_per_mol": 71.8, "log10_of_the_rate_per_second_with_1_mol_per_L_of_etchant": {"ωB97M-V": 0.2, "PBE0-D3(BJ)": 2.7, "r²SCAN-D4": 3.6, "LC-ωPBE-D3(BJ)": 1.7, "CCSD(T)": -0.6, "ωB97M-V in C-PCM": -2.5}, "log10_of_the_dilute_rate_constant_from_the_separate_reactants_by_ωB97M-V_L_per_mol_s": 0.2}, {"celsius": 80, "barrier_by_ωB97M-V_kJ_per_mol": 84.3, "log10_of_the_rate_per_second_with_1_mol_per_L_of_etchant": {"ωB97M-V": 0.4, "PBE0-D3(BJ)": 2.5, "r²SCAN-D4": 3.2, "LC-ωPBE-D3(BJ)": 1.7, "CCSD(T)": -0.3, "ωB97M-V in C-PCM": -1.9}}], "other_saddles_or_held_points": {"about": "These are the structures' own B3LYP-D4 energies, with no thermal terms, above the reactants' complex. None is on the paths above.", "list": [{"between": ["the products' complex", "intermediate 2"], "is_a_saddle": true, "energy_kJ_per_mol": 59.4, "changing_bonds_ang": ["Si–N 2.77", "N–H 1.11", "O–H 1.51"]}, {"between": ["the reactants' complex", "intermediate 2"], "is_a_saddle": true, "energy_kJ_per_mol": 65.7, "changing_bonds_ang": ["Si–N 2.84", "N–H 1.10", "O–H 1.53"]}]}, "starts_in_the_search": 9876, "series": ["Si–NH₂, with NH₂ or OH on the centre, in which what changes is the number of OH groups on the centre", "Si–NH₂, with NH₂ or F on the centre, in which what changes is the number of F groups on the centre", "Si–NH₂, with NH₂ or NHSiH₃ on the centre, in which what changes is the number of NHSiH₃ groups on the centre", "Si(NH₂)₃ bound to N, in which what changes is the group that leaves", "Si(NH₂)₃–NH₂ with each etchant"], "structures_ang": {"the separate cluster": ["N -1.198 -1.166 0.421", "Si 0.000 -0.001 -0.001", "N 0.064 1.573 0.702", "N -0.334 0.322 -1.661", "N 1.466 -0.730 0.536", "H -1.166 -1.616 1.333", "H -2.162 -1.032 0.125", "H -0.646 2.262 0.464", "H 0.356 1.682 1.670", "H -0.529 -0.448 -2.296", "H 0.169 1.063 -2.143", "H 2.333 -0.197 0.517", "H 1.647 -1.711 0.332"], "the reactants' complex": ["N 2.813 1.252 0.519", "Si 1.339 0.749 -0.197", "N 0.275 0.560 1.169", "N 1.018 1.889 -1.436", "N 1.182 -0.782 -1.005", "N -2.746 1.208 -0.819", "O 0.593 -1.906 2.442", "O -1.690 -2.830 1.024", "O -1.612 -1.295 -1.299", "H 3.604 1.507 -0.069", "H 3.133 0.827 1.387", "H 0.298 1.311 1.859", "H -0.701 0.360 0.946", "H 1.410 -2.312 2.116", "H -0.887 -2.551 1.515", "H 1.663 -0.879 -1.900", "H 1.363 -1.614 -0.444", "H -3.657 1.346 -1.261", "H -2.127 1.933 -1.188", "H 1.128 2.884 -1.253", "H 0.570 -1.001 2.020", "H -2.037 -0.407 -1.124", "H -1.686 -2.279 0.206", "H -2.872 1.412 0.176", "H -0.639 -1.107 -1.281", "H 0.267 1.725 -2.102"], "saddle 1": ["N -1.455 -0.477 0.204", "Si -0.180 0.589 0.765", "N 0.626 -0.565 1.854", "N -0.645 1.882 1.814", "N 1.135 0.854 -0.363", "N -1.279 2.086 -0.933", "O 0.802 -0.486 -2.820", "O 1.655 -2.742 0.489", "O -0.450 -2.572 -1.375", "H -1.800 -1.100 0.937", "H -2.265 -0.043 -0.232", "H 1.424 -0.176 2.361", "H 0.016 -0.989 2.556", "H -0.929 2.794 1.468", "H -0.170 1.964 2.710", "H 1.252 1.807 -0.703", "H 2.040 0.523 -0.027", "H -0.796 2.979 -1.053", "H -2.253 2.312 -0.716", "H -1.279 1.632 -1.850", "H 0.930 0.015 -1.969", "H 0.364 -1.306 -2.507", "H 2.489 -2.448 0.092", "H 1.305 -1.936 0.983", "H 0.329 -2.782 -0.812", "H -0.866 -1.816 -0.872"], "intermediate 1": ["N -1.194 1.631 -0.685", "Si -0.356 0.048 -0.935", "N -0.852 -0.294 -2.561", "N -1.165 -0.766 0.419", "N 1.251 0.714 -0.630", "N 0.717 -1.833 -1.072", "O 0.248 -1.349 2.713", "O 1.784 0.898 2.111", "O -0.572 2.556 1.870", "H -2.212 1.579 -0.757", "H -0.900 2.369 -1.326", "H -1.571 0.272 -3.003", "H -0.719 -1.178 -3.044", "H -1.964 -0.250 0.788", "H 0.097 -2.636 -1.208", "H 2.051 0.259 -1.067", "H 1.327 1.715 -0.811", "H 1.390 -1.853 -1.843", "H 1.245 -2.016 -0.214", "H -1.482 -1.716 0.228", "H 0.705 -2.187 2.547", "H -0.247 -1.147 1.858", "H 1.347 0.093 2.469", "H 1.643 0.801 1.126", "H 0.244 2.055 2.077", "H -0.816 2.234 0.950"], "saddle 2": ["N 2.265 -0.293 -0.150", "Si 0.538 -0.379 -0.208", "N -0.395 0.149 1.192", "N -0.299 -1.215 -1.504", "N 0.335 1.297 -1.035", "N 0.709 -2.205 0.730", "O -3.053 -0.434 -1.158", "O -2.049 2.057 -1.365", "O 1.384 1.463 2.910", "H 2.763 0.558 -0.390", "H 2.860 -0.941 0.357", "H -0.831 -0.557 1.783", "H 0.739 0.994 2.306", "H -0.158 -2.216 -1.624", "H -0.273 -0.776 -2.424", "H 0.789 2.035 -0.489", "H 0.781 1.332 -1.956", "H 1.112 -2.121 1.668", "H -0.195 -2.675 0.842", "H 1.310 -2.854 0.213", "H -2.168 -0.867 -1.233", "H -2.798 0.530 -1.203", "H -2.252 2.671 -0.645", "H -0.847 1.676 -1.189", "H 0.828 1.903 3.569", "H -1.093 0.868 1.004"], "intermediate 2": ["N 1.847 0.024 0.125", "Si 0.416 -0.998 0.083", "N -0.992 -0.497 0.942", "N 0.453 -2.526 -0.734", "N -0.220 -0.097 -1.519", "N 1.050 -1.917 1.757", "O 0.951 2.659 0.867", "O -0.900 2.534 -1.022", "O -3.185 1.537 -0.351", "H 2.206 0.347 -0.773", "H 2.642 -0.281 0.685", "H -1.681 0.149 0.562", "H -1.135 -0.654 1.934", "H 0.926 -3.342 -0.357", "H 0.369 -2.595 -1.745", "H 0.448 -0.156 -2.294", "H -1.087 -0.521 -1.862", "H 1.945 -2.400 1.630", "H 1.182 -1.261 2.533", "H 0.382 -2.623 2.083", "H 1.318 1.752 0.733", "H 0.248 2.706 0.149", "H -0.891 3.138 -1.778", "H -0.432 0.934 -1.370", "H -3.549 2.096 0.350", "H -2.311 1.990 -0.629"], "saddle 3": ["N 2.162 -1.061 -1.145", "Si 0.788 -0.427 -0.303", "N 0.820 1.223 0.314", "N -0.540 -1.458 0.219", "N 1.741 -0.935 1.456", "N -0.137 0.085 -1.858", "O -1.108 1.674 2.338", "O -2.853 0.119 0.777", "O -2.274 1.384 -1.504", "H 2.897 -1.610 -0.709", "H 2.150 -1.192 -2.152", "H 0.595 1.957 -0.356", "H 1.656 1.511 0.820", "H -0.362 -2.158 0.937", "H -1.058 -1.912 -0.533", "H 1.924 -1.940 1.532", "H 2.647 -0.469 1.562", "H 0.449 0.662 -2.467", "H -0.408 -0.720 -2.432", "H -1.181 0.742 -1.669", "H 1.184 -0.676 2.276", "H -0.396 1.535 1.657", "H -2.733 0.662 -0.059", "H -2.076 -0.493 0.714", "H -2.027 2.308 -1.351", "H -1.861 1.189 1.934"], "intermediate 3": ["N -2.072 -0.383 -1.750", "Si -0.798 -0.015 -0.631", "N 0.631 0.859 -1.190", "N -1.516 1.432 0.183", "N 0.204 -1.727 -1.510", "N -0.635 -0.960 0.862", "O 2.572 1.075 0.816", "O 0.315 2.398 2.047", "O 1.881 -1.399 1.906", "H -2.970 0.086 -1.667", "H -2.143 -1.234 -2.298", "H 0.490 1.865 -1.289", "H 1.099 0.526 -2.031", "H -1.708 2.216 -0.443", "H 1.766 -1.410 2.868", "H -0.303 -2.604 -1.366", "H 0.336 -1.632 -2.520", "H -0.894 -1.944 0.785", "H -1.155 -0.572 1.649", "H -2.391 1.241 0.676", "H 1.920 0.974 0.065", "H 2.486 0.218 1.290", "H -0.364 2.059 1.388", "H 1.156 2.011 1.726", "H 1.133 -1.858 -1.102", "H 0.959 -1.222 1.536"], "saddle 4": ["N 1.518 1.235 0.001", "Si 0.558 -0.192 -0.124", "N 0.998 -1.369 -1.350", "N 1.070 -0.975 1.386", "N -0.253 0.998 -2.157", "N -1.160 -0.108 0.226", "O -1.582 2.163 1.766", "O 0.232 0.715 3.482", "O -1.149 -3.133 -1.695", "H 1.804 1.532 0.931", "H 1.395 2.035 -0.610", "H 1.776 -1.971 -1.078", "H 1.169 -1.036 -2.298", "H 2.079 -1.092 1.486", "H 0.645 -1.885 1.568", "H -0.879 0.428 -2.731", "H 0.505 1.303 -2.773", "H -1.481 -0.805 0.900", "H -1.807 -0.109 -0.560", "H -1.447 1.386 1.145", "H -0.776 1.839 -1.901", "H -1.098 2.895 1.355", "H 0.550 0.094 2.768", "H -0.396 1.299 3.009", "H -1.880 -2.752 -1.186", "H -0.392 -2.495 -1.558"], "the products' complex": ["N 1.144 0.232 -2.411", "Si 0.170 0.403 -0.973", "N -1.210 1.398 -2.115", "N 0.290 1.846 0.001", "N 0.550 -0.567 2.850", "N 1.618 -0.418 0.105", "O -0.925 -0.716 -0.569", "O -0.319 -3.101 0.228", "O -2.436 -0.181 1.480", "H 0.026 -2.998 1.126", "H 0.733 0.313 -3.337", "H -1.997 1.697 -1.534", "H -0.866 2.229 -2.606", "H 1.071 1.989 0.636", "H -0.053 2.743 -0.332", "H 0.675 -1.422 3.395", "H 0.783 0.211 3.471", "H 2.511 0.081 0.071", "H 1.324 -0.480 1.108", "H -0.450 -0.490 2.639", "H 1.803 -1.378 -0.199", "H -2.378 0.773 1.629", "H -0.534 -2.150 -0.078", "H 1.913 -0.433 -2.434", "H -1.840 -0.353 0.672", "H -1.601 0.772 -2.823"]}, "run_times": ["search by a learned potential (OrbMol-v2) plus a model of solvation (26 atoms): 917 s on 32 vCPUs (AMD EPYC).", "convergence of saddles, with the descents to their ends, by B3LYP-D4 in C-PCM water, in PySCF, 6 runs (26 atoms): 426 to 631 s each on 8 vCPUs (AMD EPYC, Intel Xeon).", "relaxation of the lowest candidates by B3LYP-D4 in C-PCM water, in PySCF, 5 runs (26 atoms): 338 to 382 s each on 8 vCPUs (AMD EPYC, Intel Xeon).", "vibrations by B3LYP-D4 in C-PCM water, in PySCF, 9 runs (26 atoms): 463 to 863 s each on 16 vCPUs (AMD EPYC, Intel Xeon).", "def2-TZVPD single points in PySCF, in four functionals in SMD water, and in ωB97M-V also in C-PCM and a vacuum, 13 runs (4 to 26 atoms): 14 to 934 s each on 4 vCPUs (AMD EPYC).", "search by a learned potential (OrbMol-v2) plus a model of solvation, 2 runs (13 atoms): 174 to 248 s each on 16 vCPUs (AMD EPYC).", "relaxation of the lowest candidates by B3LYP-D4 in C-PCM water, in PySCF, 3 runs (4 to 13 atoms): 19 to 99 s each on 4 vCPUs (AMD EPYC, Intel Xeon).", "vibrations by B3LYP-D4 in C-PCM water, in PySCF, 3 runs (4 to 13 atoms): 12 to 189 s each on 4 vCPUs (AMD EPYC).", "search by a learned potential (OrbMol-v2) plus a model of solvation (4 atoms): 14 s on 4 vCPUs (AMD EPYC)."]}